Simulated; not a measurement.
{"material": "I4₁/a SrZnF₄(101) on P2/c ScNbO₄(010)", "family": "junctions of semiconductors and insulators", "design": {"substrate": "ScNbO4", "film": "SrZnF4", "fit": 1}, "method": "One abrupt interface between two stoichiometric slabs in vacuum, at 0 K, with the film strained to the substrate. Indices are on the axes of each space group's standard setting. Each crystal was relaxed beforehand in r²SCAN+rVV10 in VASP. The learned potential PET-MAD ranked its faces and endings, and with D3 chose the arrangement, and but for magnetic metals and some other magnets set the film's thinning and inner displacements and each slab's far face, which DFT holds as they are. r²SCAN+rVV10 in our DFT code (PAW, 480 eV, dipole correction) relaxed up to 6 Å on each side of the interface, and the same atoms of each slab alone, for up to three pairs of endings. The values are those of the pair with the highest work of separation less the cost of its two cuts, which is the potential's less what the bare slabs gain in DFT. Band edges are those of the unstrained bulk crystals in HSE06, plus any spin–orbit shift from r²SCAN in VASP, lined up by the atoms' potentials in each slab's middle, and followed to the interface along any field there.", "check_against_measurements": {"summary": "The valence offsets were compared with published measurements on 103 pairs, whatever face was measured, and the conduction offsets on 40, many of them derived from measured gaps. They were 0.91 and 0.93 eV off (root mean square). Half of the valence offsets were within 0.38 eV, but 19 missed by over 1 eV, and the worst by 3.9 eV. Sorted afterwards, those with a face that is said to be made neutral by a partly filled plane, or with a warning of a field, did no better than predicting no change, and those with a gap of over 6 eV were about 1.2 eV off. The work and the dipole are unchecked. About a fifth of the library was added after this comparison: most of its magnets, ordered alloys and semimetals, every crystal of over 24 atoms, and those with Pr, Nd or a noble gas.", "properties": {"valence offset": {"bar": "missed, with a mean error in a change of 0.92 eV, against a bar of 0.35 and 1.76 for predicting no change", "least_change_taken_as_resolved": "0.95 eV"}, "conduction offset": {"bar": "missed, with a mean error in a change of 0.70 eV, against a bar of 0.35 and 1.42 for predicting no change", "least_change_taken_as_resolved": "0.95 eV"}}}, "known_limit": "Our DFT code often warns that a k-mesh, which is shifted off Γ, lacks the crystal's symmetry. For 107 bulk crystals with that warning, the HSE06 gaps were within 0.1 eV of VASP's. Its effect on the slabs is untested.", "warnings": ["Nothing tests how far the two crystals would react in time, or whether this interface could be grown. Other faces, endings or oxygen contents can give very different values."], "caution": "Some of these results are doubtful; see the notes after them.", "substrate": {"formula": "ScNbO4", "space_group": "P2/c", "lattice_lengths_A": [4.818, 5.673, 5.089], "face": "(010)", "cells_in_the_ending": 1, "outer_planes_before_relaxing": "O₂, Sc at 0.4 Å, Nb at 1.2 Å, O₂ at 1.6 Å", "on_the_relaxed_bare_face": "each element's outermost atom lies at a depth of 0.0 Å for O, 0.6 Å for Sc and 1.1 Å for Nb", "hse06_gap_eV": 5.14, "r2scan_rvv10_gap_without_spin_orbit_coupling_eV": 4.0, "spin_orbit_coupling_included": true, "bare_ionisation_energy_eV": 8.05, "bare_electron_affinity_eV": 2.91}, "film": {"formula": "SrZnF4", "space_group": "I4_1/a", "lattice_lengths_A": [5.427, 5.427, 11.55], "face": "(101)", "cells_in_the_ending": 1, "outer_planes_before_relaxing": "F, Zn at 0.4 Å, F at 0.8 Å, F at 1.2 Å", "on_the_relaxed_bare_face": "each element's outermost atom lies at a depth of 0.0 Å for F, 0.8 Å for Zn and 1.3 Å for Sr", "note": "The lattice lengths are the unstrained crystal's, and the bare levels the strained film's.", "hse06_gap_eV": 7.66, "r2scan_rvv10_gap_without_spin_orbit_coupling_eV": 5.89, "spin_orbit_coupling_included": true, "bare_ionisation_energy_eV": 9.93, "bare_electron_affinity_eV": 2.27}, "fit": "2 cells of SrZnF₄(101) on 3 of ScNbO₄(010), with [1-1-1] along [10-1], in 73.5 Å² and 240 atoms; the film is strained by +4.6% and +1.6% in the plane and −3.1% along its normal", "values": {"valence_offset_eV": -1.25, "conduction_offset_eV": 1.27, "work_of_separation_J_per_m2": 1.27, "shortest_distance_across_A": 1.97, "interface_dipole_eV": 0.62, "alignment": "straddling (type I), with the lower conduction edge in ScNbO₄ and the higher valence edge in ScNbO₄"}, "standard_errors": {}, "definitions": {"valence_offset_eV": "The film's valence edge less the substrate's.", "conduction_offset_eV": "The film's conduction edge less the substrate's.", "work_of_separation_J_per_m2": "The energy to part the interface into two relaxed slabs, with the film still strained.", "shortest_distance_across_A": "The shortest distance between an atom of the substrate and one of the film.", "interface_dipole_eV": "How far joining raises the film's levels against the substrate's, from where a common vacuum level puts them."}, "search": ["the learned potential PET-MAD, with D3's dispersion, relaxed 32 placings, and has a work of separation of 1.27 J/m² for this one", "ScNbO₄ ends, before relaxing and in one cell of its face, in O₂, Sc at 0.4 Å, Nb at 1.2 Å, O₂ at 1.6 Å", "SrZnF₄ ends, before relaxing and in one cell of its face, in F, Zn at 0.4 Å, F at 0.8 Å, F at 1.2 Å"], "other_endings": [], "bonding": "shortest distance across 1.97 Å (Zn–O, the film's atom first); contacts within 1.17 times their covalent radii and 0.7 Å of both atoms' shortest: Zn–O 5.4 per nm² at 1.97–2.15 Å, F–Sc 5.4 per nm² at 2.01–2.09 Å, Sr–O 1.4 per nm² at 2.62 Å", "structure": {"cell_A": [[4.919, 5.088, 0.0], [-9.534, 5.088, 0.0], [0.0, 0.0, 56.0]], "symbols": "O O Sc Nb O O O O Nb Sc O O O O Sc Nb O O O O Nb Sc O O O O Sc Nb O O O O Nb Sc O O O O Sc Nb O O O O Nb Sc O O O O Sc Nb O O O O Nb Sc O O O O Sc Nb O O O O Nb Sc O O O O Sc Nb O O O O Nb Sc O O O O Sc Nb O O O O Nb Sc O O O O Sc Nb O O O O Nb Sc O O O O Sc Nb O O O O Nb Sc O O O O Sc Nb O O O O Nb Sc O O O O Sc Nb O O O O Nb Sc O O F Zn F F Sr F F Sr F F Zn F F Zn F F Sr F F Sr F F Zn F F Zn F F Sr F F Sr F F Zn F F Zn F F Sr F F Sr F F Zn F F Zn F F Sr F F Sr F F Zn F F Zn F F Sr F F Sr F F Zn F F Zn F F Sr F F Sr F F Zn F F Zn F F Sr F F Sr F F Zn F", "substrate_atoms": 144, "positions_from_the_learned_potential_A": [[-8.29, 4.84, 7.57], [-1.1, 7.9, 7.58], [-4.7, 6.37, 8.23], [-7.16, 3.82, 8.64], [-3.35, 7.39, 9.22], [-1.22, 5.34, 9.21], [-1.17, 7.9, 10.35], [-8.21, 4.83, 10.35], [-2.28, 6.36, 10.85], [-4.74, 3.82, 11.54], [-1.03, 5.54, 11.98], [-3.53, 7.18, 11.98], [-8.4, 4.61, 13.24], [-0.98, 8.11, 13.24], [-4.69, 6.36, 13.63], [-7.15, 3.82, 14.39], [-3.32, 7.32, 14.83], [-1.25, 5.4, 14.83], [-1.2, 7.94, 16.03], [-8.19, 4.78, 16.03], [-2.28, 6.36, 16.47], [-4.74, 3.82, 17.23], [-1.03, 5.56, 17.62], [-3.54, 7.16, 17.62], [-8.4, 4.61, 18.91], [-0.98, 8.11, 18.91], [-4.69, 6.36, 19.3], [-7.15, 3.82, 20.06], [-3.32, 7.32, 20.51], [-1.25, 5.4, 20.51], [-1.2, 7.94, 21.7], [-8.19, 4.78, 21.7], [-2.28, 6.36, 22.15], [-4.74, 3.82, 22.9], [-1.03, 5.56, 23.3], [-3.54, 7.16, 23.3], [-8.41, 4.62, 24.56], [-0.99, 8.1, 24.57], [-4.7, 6.36, 24.96], [-2.26, 8.88, 25.7], [-3.3, 7.3, 26.16], [-1.23, 5.38, 26.15], [-1.2, 7.96, 27.36], [-8.23, 4.76, 27.35], [-2.25, 6.36, 27.82], [-4.84, 3.96, 28.37], [-0.96, 5.61, 28.96], [-3.43, 7.09, 29.01], [1.34, 4.84, 7.57], [-5.92, 7.9, 7.58], [0.02, 1.28, 8.23], [2.48, 3.82, 8.64], [1.36, 2.3, 9.22], [-6.04, 5.34, 9.21], [-5.99, 7.9, 10.35], [1.42, 4.83, 10.35], [-7.1, 6.36, 10.85], [-4.64, 8.9, 11.54], [-5.85, 5.54, 11.98], [1.18, 2.09, 11.98], [1.23, 4.61, 13.24], [-5.79, 8.11, 13.24], [0.03, 1.27, 13.63], [2.49, 3.82, 14.39], [1.4, 2.23, 14.83], [-6.06, 5.4, 14.83], [-6.01, 7.94, 16.03], [1.45, 4.78, 16.03], [-7.1, 6.36, 16.47], [-4.64, 8.9, 17.23], [-5.85, 5.56, 17.62], [1.18, 2.07, 17.62], [1.23, 4.61, 18.91], [-5.79, 8.11, 18.91], [0.03, 1.27, 19.3], [2.49, 3.82, 20.06], [1.4, 2.23, 20.51], [-6.06, 5.4, 20.51], [-6.01, 7.94, 21.7], [1.45, 4.78, 21.7], [-7.1, 6.36, 22.15], [-4.64, 8.9, 22.9], [-5.85, 5.56, 23.3], [1.18, 2.07, 23.3], [1.23, 4.61, 24.6], [-5.79, 8.11, 24.57], [0.02, 1.28, 24.95], [2.53, 3.84, 25.75], [1.4, 2.23, 26.13], [-6.01, 5.33, 26.19], [-5.95, 7.95, 27.33], [1.44, 4.74, 27.45], [-7.14, 6.38, 27.7], [-4.57, 8.83, 28.7], [-5.99, 5.58, 28.95], [1.33, 2.19, 28.96], [-3.47, 4.84, 7.57], [-1.2, 2.81, 7.58], [0.12, 6.37, 8.23], [-2.34, 3.82, 8.64], [-3.46, 2.3, 9.22], [3.6, 5.34, 9.21], [-1.28, 2.81, 10.35], [-3.4, 4.83, 10.35], [-2.38, 1.28, 10.85], [0.08, 3.82, 11.54], [3.78, 5.54, 11.98], [-3.64, 2.09, 11.98], [-3.59, 4.61, 13.24], [-1.08, 3.02, 13.24], [0.13, 6.36, 13.63], [-2.33, 3.82, 14.39], [-3.42, 2.23, 14.83], [3.57, 5.4, 14.83], [-1.3, 2.86, 16.03], [-3.37, 4.78, 16.03], [2.54, 6.36, 16.47], [0.08, 3.82, 17.23], [3.79, 5.56, 17.62], [-3.64, 2.07, 17.62], [-3.59, 4.61, 18.91], [-1.08, 3.02, 18.91], [0.13, 6.36, 19.3], [-2.33, 3.82, 20.06], [-3.42, 2.23, 20.51], [3.57, 5.4, 20.51], [-1.3, 2.86, 21.7], [-3.37, 4.78, 21.7], [2.54, 6.36, 22.15], [0.08, 3.82, 22.9], [3.79, 5.56, 23.3], [-3.64, 2.07, 23.3], [-3.59, 4.62, 24.58], [-1.08, 3.01, 24.55], [0.14, 6.35, 24.97], [-2.32, 3.8, 25.71], [-3.42, 2.25, 26.15], [3.55, 5.44, 26.16], [-1.27, 2.85, 27.38], [-3.33, 4.77, 27.39], [2.55, 6.32, 27.85], [0.01, 3.74, 28.59], [3.72, 5.51, 28.99], [-3.6, 2.19, 28.89], [-0.67, 7.93, 48.43], [-4.68, 4.3, 47.64], [-3.78, 6.12, 47.67], [-2.78, 3.84, 47.5], [-1.35, 5.95, 47.11], [1.05, 5.35, 46.88], [-5.06, 2.91, 45.85], [-2.54, 2.2, 45.81], [-0.84, 4.04, 45.44], [-2.64, 6.33, 45.05], [-6.32, 3.88, 44.71], [1.65, 5.59, 44.19], [-3.18, 3.55, 43.82], [-2.62, 5.34, 43.39], [-1.19, 8.0, 43.04], [-0.87, 5.15, 42.63], [0.94, 6.88, 42.24], [-3.71, 6.42, 42.22], [-2.92, 3.73, 41.1], [-0.35, 3.27, 41.09], [1.46, 5.0, 40.69], [-0.53, 7.24, 40.29], [-4.01, 4.82, 39.94], [-3.39, 6.58, 39.48], [-1.05, 4.49, 39.08], [-0.43, 6.26, 38.63], [-3.91, 3.83, 38.28], [1.33, 6.07, 37.87], [-1.78, 2.71, 37.48], [-1.51, 7.34, 37.46], [-0.73, 4.65, 36.34], [-5.38, 4.19, 36.32], [-3.58, 5.92, 35.93], [-3.25, 3.07, 35.53], [-1.8, 5.78, 35.21], [-1.27, 7.56, 34.69], [1.07, 5.5, 34.3], [-3.26, 2.17, 33.86], [-1.8, 4.83, 33.51], [-1.55, 2.05, 33.01], [0.33, 3.72, 32.75], [-4.3, 3.43, 32.86], [1.38, 5.56, 31.35], [-3.34, 5.31, 31.65], [-1.39, 6.76, 31.5], [-0.69, 3.52, 30.46], [0.14, 6.64, 30.34], [-4.87, 3.72, 30.38], [1.63, 2.84, 48.43], [2.55, 4.3, 47.64], [-1.47, 1.03, 47.67], [-5.08, 8.93, 47.5], [-8.58, 5.95, 47.11], [-6.18, 5.35, 46.88], [2.17, 2.91, 45.85], [-4.85, 7.29, 45.81], [-3.15, 9.13, 45.44], [-0.34, 1.24, 45.05], [0.91, 3.88, 44.71], [-5.58, 5.59, 44.19], [-5.48, 8.64, 43.82], [-0.32, 0.25, 43.39], [1.12, 2.91, 43.04], [-8.09, 5.15, 42.63], [-6.28, 6.88, 42.24], [-1.4, 1.33, 42.22], [-5.23, 8.82, 41.1], [-2.66, 8.36, 41.09], [-5.77, 5.0, 40.69], [1.78, 2.15, 40.29], [3.22, 4.82, 39.94], [-1.08, 1.5, 39.48], [-8.28, 4.49, 39.08], [-7.66, 6.26, 38.63], [3.31, 3.83, 38.28], [-5.9, 6.07, 37.87], [-4.09, 7.8, 37.48], [0.79, 2.25, 37.46], [-7.95, 4.65, 36.34], [1.85, 4.19, 36.32], [-1.27, 0.83, 35.93], [-5.56, 8.16, 35.53], [0.51, 0.66, 35.2], [0.99, 2.47, 34.74], [-6.16, 5.5, 34.38], [-5.59, 7.26, 33.8], [-4.08, 9.86, 33.53], [-3.77, 7.17, 33.08], [-6.87, 3.78, 32.69], [2.89, 3.48, 32.86], [-5.77, 5.87, 31.84], [3.96, 5.28, 31.59], [1.06, 1.66, 31.74], [-3.49, 9.54, 30.35], [-6.99, 6.63, 30.53], [-5.82, 8.23, 30.24]], "relaxed_positions_A": [[-8.29, 4.84, 7.57], [-1.1, 7.9, 7.58], [-4.7, 6.37, 8.23], [-7.16, 3.82, 8.64], [-3.35, 7.39, 9.22], [-1.22, 5.34, 9.21], [-1.17, 7.9, 10.35], [-8.21, 4.83, 10.35], [-2.28, 6.36, 10.85], [-4.74, 3.82, 11.54], [-1.03, 5.54, 11.98], [-3.53, 7.18, 11.98], [-8.4, 4.61, 13.24], [-0.98, 8.11, 13.24], [-4.69, 6.36, 13.63], [-7.15, 3.82, 14.39], [-3.32, 7.32, 14.83], [-1.25, 5.4, 14.83], [-1.2, 7.94, 16.03], [-8.19, 4.78, 16.03], [-2.28, 6.36, 16.47], [-4.74, 3.82, 17.23], [-1.03, 5.56, 17.62], [-3.54, 7.16, 17.62], [-8.4, 4.61, 18.91], [-0.98, 8.11, 18.91], [-4.69, 6.36, 19.3], [-7.15, 3.82, 20.06], [-3.32, 7.32, 20.51], [-1.25, 5.4, 20.51], [-1.2, 7.94, 21.7], [-8.19, 4.78, 21.7], [-2.28, 6.36, 22.15], [-4.74, 3.82, 22.9], [-1.03, 5.56, 23.3], [-3.54, 7.16, 23.3], [-8.41, 4.62, 24.56], [-0.99, 8.1, 24.58], [-4.7, 6.36, 24.97], [-2.27, 8.88, 25.71], [-3.3, 7.29, 26.16], [-1.23, 5.38, 26.16], [-1.2, 7.96, 27.37], [-8.23, 4.76, 27.36], [-2.25, 6.35, 27.82], [-4.83, 3.95, 28.39], [-0.96, 5.6, 28.97], [-3.43, 7.09, 29.01], [1.34, 4.84, 7.57], [-5.92, 7.9, 7.58], [0.02, 1.28, 8.23], [2.48, 3.82, 8.64], [1.36, 2.3, 9.22], [-6.04, 5.34, 9.21], [-5.99, 7.9, 10.35], [1.42, 4.83, 10.35], [-7.1, 6.36, 10.85], [-4.64, 8.9, 11.54], [-5.85, 5.54, 11.98], [1.18, 2.09, 11.98], [1.23, 4.61, 13.24], [-5.79, 8.11, 13.24], [0.03, 1.27, 13.63], [2.49, 3.82, 14.39], [1.4, 2.23, 14.83], [-6.06, 5.4, 14.83], [-6.01, 7.94, 16.03], [1.45, 4.78, 16.03], [-7.1, 6.36, 16.47], [-4.64, 8.9, 17.23], [-5.85, 5.56, 17.62], [1.18, 2.07, 17.62], [1.23, 4.61, 18.91], [-5.79, 8.11, 18.91], [0.03, 1.27, 19.3], [2.49, 3.82, 20.06], [1.4, 2.23, 20.51], [-6.06, 5.4, 20.51], [-6.01, 7.94, 21.7], [1.45, 4.78, 21.7], [-7.1, 6.36, 22.15], [-4.64, 8.9, 22.9], [-5.85, 5.56, 23.3], [1.18, 2.07, 23.3], [1.24, 4.61, 24.6], [-5.79, 8.11, 24.57], [0.02, 1.28, 24.95], [2.52, 3.84, 25.75], [1.4, 2.23, 26.13], [-6.02, 5.34, 26.19], [-5.95, 7.95, 27.34], [1.44, 4.74, 27.46], [-7.14, 6.38, 27.71], [-4.57, 8.83, 28.7], [-5.99, 5.57, 28.95], [1.34, 2.2, 28.97], [-3.47, 4.84, 7.57], [-1.2, 2.81, 7.58], [0.12, 6.37, 8.23], [-2.34, 3.82, 8.64], [-3.46, 2.3, 9.22], [3.6, 5.34, 9.21], [-1.28, 2.81, 10.35], [-3.4, 4.83, 10.35], [-2.38, 1.28, 10.85], [0.08, 3.82, 11.54], [3.78, 5.54, 11.98], [-3.64, 2.09, 11.98], [-3.59, 4.61, 13.24], [-1.08, 3.02, 13.24], [0.13, 6.36, 13.63], [-2.33, 3.82, 14.39], [-3.42, 2.23, 14.83], [3.57, 5.4, 14.83], [-1.3, 2.86, 16.03], [-3.37, 4.78, 16.03], [2.54, 6.36, 16.47], [0.08, 3.82, 17.23], [3.79, 5.56, 17.62], [-3.64, 2.07, 17.62], [-3.59, 4.61, 18.91], [-1.08, 3.02, 18.91], [0.13, 6.36, 19.3], [-2.33, 3.82, 20.06], [-3.42, 2.23, 20.51], [3.57, 5.4, 20.51], [-1.3, 2.86, 21.7], [-3.37, 4.78, 21.7], [2.54, 6.36, 22.15], [0.08, 3.82, 22.9], [3.79, 5.56, 23.3], [-3.64, 2.07, 23.3], [-3.59, 4.62, 24.59], [-1.08, 3.01, 24.56], [0.14, 6.35, 24.98], [-2.32, 3.8, 25.72], [-3.42, 2.24, 26.16], [3.54, 5.44, 26.16], [-1.27, 2.85, 27.39], [-3.32, 4.76, 27.4], [2.55, 6.32, 27.85], [0.02, 3.74, 28.61], [3.73, 5.51, 28.99], [-3.6, 2.2, 28.9], [-0.68, 7.94, 48.42], [-4.68, 4.31, 47.64], [-3.78, 6.13, 47.67], [-2.78, 3.85, 47.49], [-1.35, 5.96, 47.1], [1.04, 5.36, 46.87], [-5.06, 2.93, 45.84], [-2.54, 2.21, 45.81], [-0.85, 4.05, 45.43], [-2.65, 6.34, 45.04], [-6.32, 3.89, 44.7], [1.64, 5.6, 44.19], [-3.18, 3.56, 43.81], [-2.63, 5.35, 43.38], [-1.2, 8.02, 43.03], [-0.87, 5.17, 42.62], [0.94, 6.89, 42.23], [-3.71, 6.43, 42.21], [-2.93, 3.74, 41.09], [-0.35, 3.28, 41.08], [1.45, 5.01, 40.68], [-0.53, 7.25, 40.28], [-4.01, 4.83, 39.93], [-3.39, 6.6, 39.48], [-1.05, 4.5, 39.07], [-0.43, 6.27, 38.62], [-3.92, 3.85, 38.27], [1.33, 6.09, 37.86], [-1.79, 2.72, 37.47], [-1.52, 7.35, 37.45], [-0.73, 4.66, 36.33], [-5.38, 4.2, 36.32], [-3.58, 5.93, 35.92], [-3.25, 3.09, 35.52], [-1.81, 5.79, 35.2], [-1.27, 7.56, 34.69], [1.07, 5.5, 34.29], [-3.26, 2.18, 33.86], [-1.8, 4.82, 33.5], [-1.55, 2.05, 33.01], [0.33, 3.72, 32.75], [-4.3, 3.44, 32.86], [1.38, 5.53, 31.33], [-3.34, 5.32, 31.65], [-1.39, 6.76, 31.51], [-0.7, 3.5, 30.47], [0.14, 6.65, 30.34], [-4.89, 3.71, 30.39], [1.63, 2.85, 48.42], [2.54, 4.31, 47.64], [-1.48, 1.04, 47.67], [-5.09, 8.94, 47.49], [-8.58, 5.96, 47.1], [-6.18, 5.36, 46.87], [2.16, 2.93, 45.84], [-4.85, 7.3, 45.81], [-3.15, 9.14, 45.43], [-0.34, 1.26, 45.04], [0.9, 3.89, 44.7], [-5.59, 5.6, 44.19], [-5.49, 8.65, 43.81], [-0.32, 0.26, 43.38], [1.11, 2.93, 43.03], [-8.1, 5.17, 42.62], [-6.29, 6.89, 42.23], [-1.41, 1.34, 42.21], [-5.23, 8.83, 41.09], [-2.66, 8.37, 41.08], [-5.78, 5.01, 40.68], [1.78, 2.17, 40.28], [3.22, 4.83, 39.93], [-1.09, 1.51, 39.48], [-8.28, 4.5, 39.07], [-7.66, 6.27, 38.62], [3.31, 3.85, 38.27], [-5.9, 6.09, 37.86], [-4.09, 7.81, 37.47], [0.79, 2.26, 37.45], [-7.96, 4.66, 36.33], [1.84, 4.2, 36.32], [-1.27, 0.85, 35.92], [-5.56, 8.17, 35.52], [0.5, 0.66, 35.19], [0.99, 2.47, 34.74], [-6.17, 5.51, 34.39], [-5.59, 7.27, 33.8], [-4.09, 9.85, 33.53], [-3.77, 7.17, 33.08], [-6.87, 3.78, 32.69], [2.88, 3.49, 32.87], [-5.77, 5.87, 31.85], [3.96, 5.29, 31.59], [1.06, 1.66, 31.75], [-3.49, 9.53, 30.35], [-6.99, 6.63, 30.54], [-5.81, 8.22, 30.25]], "largest_force_eV_per_A": 0.017}, "notes_on_the_results": {"warnings": ["The crystals have begun to react or mix, and the values include that. These atoms have lost at least half of their shortest bonds to their own crystal, and are bonded to the other: 1 F of SrZnF₄ (from Sr to Sc)."]}, "run_times": ["structure search with the learned potential PET-MAD and D3 (240 atoms): 663 s on 16 vCPUs (AMD EPYC).", "r²SCAN+rVV10 potentials and edges of a bulk crystal in our DFT code, 2 runs (12 atoms): 5 to 11 s each on 16 vCPUs (AMD EPYC, Intel Xeon).", "HSE06 band edges of a bulk crystal in our DFT code, 2 runs (12 atoms): 7 to 19 s each on 16 vCPUs (AMD EPYC).", "r²SCAN+rVV10 relaxation of a slab in our DFT code, 3 runs (96 to 240 atoms): 139 to 488 s each on 16 vCPUs (AMD EPYC, Intel Xeon).", "r²SCAN+rVV10 single point of a slab in our DFT code, 3 runs (96 to 240 atoms): 48 to 219 s each on 16 vCPUs (AMD EPYC, Intel Xeon)."]}